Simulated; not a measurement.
{"material": "amorphous Si₈₄Al₁₆ oxide", "family": "silicate, aluminate and oxynitride glasses", "design": {"Al": 16, "Mg": 0, "Sr": 0, "La": 0, "Y": 0, "Sc": 0, "Ta": 0, "Ti": 0, "nitrogen": 0}, "nominal_atomic_percent": {"Si": 28.77, "Al": 5.48, "O": 65.75}, "method": "One small cell of this glass, which a learned potential quenched from the melt. r²SCAN in the DFT code relaxed the atoms without spin, in a cell whose volume the potential had set, and HSE06 was run on the result. A gap lies between a cell's highest filled and lowest empty levels at Γ, so tail and defect states count. The formation energy is from the elements' crystals and O₂ and N₂ molecules, with no correction. The quench is many orders of magnitude faster than any real melt's, and the glass has no hydrogen or pores, so a deposited film may be denser or lighter. This composition may crystallise or unmix when it is really melted.", "check_against_measurements": "None of these values has been checked against measurements.", "atoms_in_the_cell": {"Al": 4, "O": 52, "Si": 23}, "shows_crystalline_order": false, "formation_energy_ev_per_atom": -2.905, "r2scan_gap_ev": 4.441, "hse06_gap_ev": 5.569, "relaxation": {"converged": true, "steps": 5, "energy_change_ev": -0.089, "largest_force_left_ev_per_angstrom": 0.039}, "structure_from_the_learned_potential": {"cubic_cell_side_angstrom": 10.596, "positions_angstrom": {"Al": [[3.605, 8.059, 9.596], [7.869, 8.759, 4.399], [3.682, 0.829, 3.031], [6.588, 6.545, 9.854]], "O": [[3.633, 1.77, 4.541], [3.472, 5.369, 6.336], [3.177, 0.808, 9.545], [7.946, 0.805, 7.437], [4.236, 6.113, 3.823], [10.109, 2.037, 3.454], [6.016, 4.951, 5.301], [3.68, 8.768, 0.543], [1.552, 2.808, 10.238], [3.641, 4.997, 8.988], [7.369, 7.948, 3.014], [2.931, 1.526, 1.598], [7.283, 4.646, 2.964], [6.441, 9.271, 7.129], [7.259, 10.455, 4.861], [4.13, 3.061, 7.003], [5.024, 7.369, 6.121], [8.863, 8.03, 5.538], [10.257, 9.144, 9.834], [9.241, 8.787, 1.581], [3.465, 5.238, 1.231], [9.791, 1.774, 6.04], [7.908, 1.103, 2.556], [10.221, 4.525, 9.136], [8.488, 3.699, 4.984], [5.71, 5.262, 10.575], [1.196, 9.451, 1.296], [9.328, 5.695, 6.855], [5.402, 0.482, 2.909], [8.33, 3.419, 7.733], [1.403, 9.944, 8.178], [3.082, 9.799, 3.036], [7.805, 5.812, 8.897], [9.032, 3.334, 1.482], [9.932, 0.704, 1.037], [8.56, 6.147, 1.291], [3.93, 9.245, 8.097], [10.322, 1.987, 8.546], [7.023, 7.876, 0.289], [4.187, 3.029, 10.52], [5.233, 7.417, 8.847], [2.972, 0.78, 6.836], [2.421, 7.369, 2.327], [5.488, 1.004, 6.392], [6.415, 2.468, 4.3], [1.713, 3.744, 7.771], [0.478, 3.876, 5.082], [1.953, 7.649, 9.257], [1.934, 5.098, 3.379], [10.585, 7.886, 7.486], [9.942, 5.213, 3.148], [0.457, 6.563, 5.145]], "Si": [[3.083, 5.953, 2.653], [0.573, 5.238, 4.203], [9.873, 2.842, 4.854], [4.677, 5.915, 5.376], [4.044, 1.722, 6.078], [5.2, 8.287, 7.44], [9.083, 1.998, 7.488], [2.852, 10.584, 8.198], [2.643, 8.892, 1.806], [0.729, 8.574, 8.733], [0.674, 3.277, 8.947], [3.229, 4.299, 7.555], [9.949, 7.057, 6.259], [8.016, 7.699, 1.527], [9.297, 1.805, 2.059], [10.306, 9.701, 0.774], [8.9, 4.899, 8.205], [6.805, 0.145, 6.531], [2.93, 2.005, 0.084], [6.686, 1.046, 3.581], [4.256, 4.643, 10.503], [8.713, 4.808, 2.182], [7.002, 3.99, 4.421]]}}, "structure_relaxed_by_dft": {"cubic_cell_side_angstrom": 10.596, "positions_angstrom": {"Al": [[3.608, 8.096, 9.63], [7.872, 8.748, 4.403], [3.675, 0.82, 3.028], [6.595, 6.538, 9.869]], "O": [[3.653, 1.803, 4.52], [3.47, 5.373, 6.36], [3.159, 0.834, 9.503], [7.963, 0.791, 7.431], [4.216, 6.114, 3.835], [10.126, 2.079, 3.437], [5.999, 4.932, 5.305], [3.706, 8.775, 0.586], [1.543, 2.801, 10.245], [3.644, 4.979, 9.004], [7.385, 7.964, 3.002], [2.92, 1.468, 1.575], [7.266, 4.642, 2.966], [6.432, 9.272, 7.124], [7.258, 10.434, 4.859], [4.145, 3.062, 7.0], [5.043, 7.361, 6.129], [8.85, 8.026, 5.554], [10.265, 9.161, 9.825], [9.269, 8.78, 1.578], [3.454, 5.26, 1.242], [9.796, 1.769, 6.015], [7.93, 1.086, 2.572], [10.22, 4.505, 9.12], [8.485, 3.7, 4.978], [5.692, 5.281, 0.007], [1.224, 9.466, 1.27], [9.321, 5.693, 6.859], [5.403, 0.471, 2.895], [8.337, 3.403, 7.714], [1.398, 9.962, 8.142], [3.071, 9.795, 3.078], [7.808, 5.789, 8.915], [8.998, 3.324, 1.466], [9.951, 0.712, 1.044], [8.55, 6.137, 1.295], [3.92, 9.25, 8.092], [10.338, 1.966, 8.52], [7.049, 7.882, 0.279], [4.179, 3.027, 10.556], [5.226, 7.432, 8.857], [2.981, 0.775, 6.785], [2.401, 7.388, 2.356], [5.498, 1.006, 6.359], [6.414, 2.468, 4.291], [1.728, 3.716, 7.778], [0.475, 3.9, 5.121], [1.966, 7.688, 9.271], [1.915, 5.092, 3.382], [10.594, 7.87, 7.5], [9.912, 5.163, 3.175], [0.432, 6.576, 5.132]], "Si": [[3.056, 5.967, 2.66], [0.557, 5.24, 4.21], [9.879, 2.86, 4.842], [4.662, 5.905, 5.378], [4.052, 1.741, 6.054], [5.183, 8.295, 7.448], [9.099, 1.99, 7.465], [2.844, 0.011, 8.157], [2.649, 8.905, 1.831], [0.744, 8.597, 8.729], [0.674, 3.26, 8.95], [3.237, 4.286, 7.572], [9.949, 7.054, 6.27], [8.038, 7.7, 1.518], [9.3, 1.811, 2.057], [10.328, 9.706, 0.769], [8.894, 4.881, 8.204], [6.806, 0.143, 6.527], [2.925, 1.994, 0.082], [6.676, 1.053, 3.559], [4.249, 4.639, 10.529], [8.696, 4.795, 2.181], [7.001, 3.985, 4.418]]}}, "run_times": ["a learned potential's quench at 7 K/ps in LAMMPS, 4 melts to a run, 4 runs (400 atoms): 4,204 to 4,544 s each on 4 vCPUs (AMD EPYC).", "a learned potential's quench of 6 small cells in LAMMPS (79 atoms): 260 s on 4 vCPUs (AMD EPYC).", "r²SCAN relaxation, 6 runs (79 to 81 atoms): 21 to 45 s each on 16 vCPUs (Intel Xeon).", "r²SCAN single point, 6 runs (79 to 81 atoms): 7 to 22 s each on 16 vCPUs (Intel Xeon).", "HSE06 single point, 6 runs (79 to 81 atoms): 17 to 43 s each on 16 vCPUs (Intel Xeon)."]}